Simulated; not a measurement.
{"property": "energy of a planar fault in a random alloy", "host": "Al", "host_structure": "fcc", "alloy": "Al(1−x)Li(x) at x = 0.083", "fault": "midpoint of the slip by 1/6[1 1 -2] on (1 1 1)", "series": ["The midpoint of the slip by 1/6[1 1 -2] on (1 1 1) in fcc Al(1−x)Li(x)", "The midpoint of the slip by 1/6[1 1 -2] on (1 1 1) in fcc Al with a guest on a twelfth of the sites of Al"], "definition": "The energy is the excess over the same cell before it slips, for each unit of area. The midpoint lies at or near the top of the slip's barrier. It's the mean over six planes, each slipped in turn, with no atoms changing places, and so with no segregation. The alloy is taken as random, in the host's structure, and needn't be stable so.", "method": "r²SCAN, with plane waves and PAW, in a leaning periodic cell of 72 atoms with no vacuum, and one fault in its 14 Å. The cell is a special quasirandom one of our own making, with as many guests in each plane, annealed so that their pairs, and the changes in those on slipping, are near a random alloy's. Its volume and atoms were relaxed. After each slip the atoms and the cell's height relaxed again, with each atomic plane's centre held sideways. The plane waves faded out smoothly about a cutoff of 300 eV, with Gaussian smearing of 0.2 eV, and energies are taken to zero width. It was relaxed on 4×4×3 k-points, and its energy is on 9×9×6. The DFT code's search for lower electronic states ran on each final structure, on the coarser mesh, and included magnetic ones. PBEsol and RPBE repeated every slip as single points on r²SCAN's structures, at 300 and 300 eV. The structures were scaled by 1.005 for PBEsol and 1.018 for RPBE, which brings the pure host to that functional's own volume. There is no spin–orbit coupling, and no vibration or temperature. r²SCAN took 3 such cells, from different seeds, and the energy is their mean. The other methods took the first alone, and add r²SCAN's change from that to the mean. The details below are the first's.", "known_errors": "The energy of slip hasn't been checked against measurements. Denser k-meshes moved three metallic alloys' energies by about 2 mJ/m² or less, which is up to a third of a small one. Six pure metals in this short cell were within 3 mJ/m² of their own records, which is 16% for Ag. Dilute cells from different seeds can be alike, and then understate the error. ", "fault_energy_mJ_per_m2": {"r2SCAN": 189, "PBEsol": 160, "RPBE": 146}, "agreement": "The methods agree on the sign. They span 43, or 26% of their mean size.", "by_cell_r2SCAN_mJ_per_m2": [188, 188, 190], "by_slip_mJ_per_m2": {"r2SCAN": [177, 191, 185, 193, 193, 188], "PBEsol": [149, 160, 158, 163, 164, 159], "RPBE": [136, 146, 144, 150, 150, 146]}, "standard_deviation_of_single_slips_r2SCAN_mJ_per_m2": 6.1, "at_the_fault_r2SCAN": {"on_the_coarser_mesh_mJ_per_m2": 189, "expansion_along_the_normal_ang": 0.09, "bonds_across_a_plane": {"Al–Al": {"count": 20.2, "mean_ang": 2.774}, "Al–Li": {"count": 3.7, "mean_ang": 2.762}, "Li–Li": {"count": 0.2, "mean_ang": 2.743}}}, "before_the_slip_r2SCAN": {"a_ang": 3.998, "a_over_the_host's": 1.0008, "bonds_in_the_cell": {"Al–Al": {"count": 362.0, "mean_ang": 2.829}, "Al–Li": {"count": 68.0, "mean_ang": 2.818}, "Li–Li": {"count": 2.0, "mean_ang": 2.824}}, "cell_ang": [[8.481, -4.897, 0.0], [0.0, 9.793, 0.0], [0.0, 0.0, 13.849]], "atoms_ang": ["Al 1.417 0.820 1.163", "Al 2.832 3.263 1.156", "Al 4.250 0.812 1.157", "Al 5.649 3.262 1.150", "Al 7.051 0.812 1.157", "Al -0.008 8.161 1.155", "Al 1.412 5.711 1.153", "Al 2.849 -1.629 1.149", "Al 4.252 5.714 1.159", "Li 5.655 -1.633 1.151", "Al 7.056 -4.077 1.151", "Al -0.018 3.264 1.150", "Al 2.843 1.637 3.475", "Al 4.244 4.083 3.475", "Al 5.651 1.649 3.482", "Al 7.063 4.093 3.466", "Al -0.009 6.531 3.457", "Al 1.420 -0.815 3.459", "Al 2.841 6.535 3.458", "Al 4.254 -0.814 3.465", "Li 5.659 -3.259 3.459", "Al 7.053 -0.812 3.461", "Al -0.011 1.639 3.461", "Al 1.408 4.080 3.465", "Al 0.007 0.006 5.774", "Al 1.421 2.445 5.768", "Al 2.840 0.011 5.766", "Li 4.245 2.454 5.782", "Al 5.650 0.023 5.795", "Al 7.062 2.452 5.782", "Al -0.016 4.899 5.772", "Al 1.419 7.344 5.770", "Al 2.829 4.887 5.775", "Al 4.252 -2.444 5.762", "Al 5.649 4.909 5.761", "Al 7.057 -2.444 5.759", "Al 1.420 0.824 8.087", "Al 2.830 3.257 8.081", "Al 4.242 0.828 8.082", "Al 5.654 3.257 8.073", "Li 7.063 0.824 8.076", "Al 0.004 8.154 8.081", "Al 1.405 5.712 8.079", "Al 2.838 -1.631 8.076", "Al 4.246 5.711 8.075", "Al 5.659 -1.620 8.077", "Al 7.063 -4.077 8.078", "Al -0.017 3.271 8.073", "Li 2.826 1.625 10.394", "Al 4.240 4.066 10.385", "Al 5.651 1.614 10.389", "Al 7.060 4.073 10.382", "Al -0.007 6.519 10.380", "Al 1.414 -0.808 10.386", "Al 2.838 6.527 10.391", "Al 4.243 -0.811 10.389", "Al 5.651 -3.269 10.379", "Al 7.060 -0.815 10.382", "Al 0.000 1.634 10.391", "Al 1.423 4.070 10.385", "Al -0.011 0.000 12.697", "Al 1.420 2.443 12.691", "Al 2.836 -0.001 12.693", "Al 4.245 2.427 12.681", "Li 5.648 -0.008 12.692", "Al 7.061 2.430 12.696", "Al -0.013 4.890 12.701", "Al 1.410 7.344 12.692", "Al 2.838 4.889 12.698", "Al 4.254 -2.454 12.695", "Al 5.652 4.883 12.684", "Al 7.054 -2.449 12.689"]}, "run_times": ["r²SCAN relaxation of the perfect crystal, in the DFT code (1 atoms): 9 s on 8 vCPUs (AMD EPYC).", "r²SCAN relaxation and single point of the perfect alloy, in the DFT code, 3 runs (72 atoms): 156 to 227 s each on 16 vCPUs (AMD EPYC).", "r²SCAN relaxation and single point of the alloy, slipped on one plane, in the DFT code, 18 runs (72 atoms): 156 to 350 s each on 16 vCPUs (AMD EPYC).", "PBEsol search for the perfect crystal's volume, in the DFT code (1 atoms): 4 s on 8 vCPUs (AMD EPYC).", "PBEsol single points on r²SCAN's structures, in the DFT code, 7 runs (72 atoms): 86 to 103 s each on 16 vCPUs (AMD EPYC).", "RPBE search for the perfect crystal's volume, in the DFT code (1 atoms): 5 s on 8 vCPUs (AMD EPYC).", "RPBE single points on r²SCAN's structures, in the DFT code, 7 runs (72 atoms): 90 to 125 s each on 16 vCPUs (AMD EPYC)."]}